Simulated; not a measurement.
{"formula": "LaGa5", "space_group": "I4/mmm", "property": "relaxed structure and formation energy", "method": {"name": "r²SCAN", "program": "dft", "known_error": "On alloys and other crystals with few anions or none in our tests, it missed measured formation enthalpies by 0.05 eV per atom and volumes by 1.5% on average. Its competing phases and elements may have used any of our builds. Put on one zero, their energies agreed within 0.13 meV per atom in nine of ten, but about one magnetic run in fifty ended in another state."}, "notes": ["A learned potential took the relaxation's first steps, and DFT finished it. No distortion of lower symmetry was looked for, except any that an order of spins or orbitals brings, so the crystal may be unstable against one.", "The hull is built from a list of measured and predicted phases of these elements, in the same method. Most of those were relaxed by a learned potential and then loosely by DFT, which in a few left the potential's cell as it was.", "The states at the Fermi level are averaged over about 0.1 eV.", "A label such as Ga1 counts that element's sites, in the structure's order.", "The formation energy is relative to double hcp La and α-Ga.", "Our list of phases has no other structure of this formula, so none was compared."], "structure": {"cell": {"a": 4.355, "c": 25.803}, "sites": [["La", "4e", 0, 0, 0.147], ["Ga", "4d", 0, 0.5, 0.25], ["Ga", "4e", 0, 0, 0.3044], ["Ga", "4e", 0, 0, 0.4001], ["Ga", "8g", 0, 0.5, 0.0473]], "relaxed_in": "r²SCAN", "before_relaxation": {"source": "a guess, made by putting other elements into another crystal's structure, and relaxing or resizing it with learned potentials", "space_group": "I4/mmm", "cell": {"a": 4.342, "c": 25.781}, "sites": [["La", "4e", 0, 0, 0.147], ["Ga", "4d", 0, 0.5, 0.25], ["Ga", "4e", 0, 0, 0.3041], ["Ga", "4e", 0, 0, 0.3998], ["Ga", "8g", 0, 0.5, 0.0472]]}}, "values": {"formation_energy_eV_per_atom": -0.467, "energy_above_hull_meV_per_atom": 11, "cohesive_energy_eV_per_atom": 3.49, "band_gap_eV": 0.0, "states_at_fermi_level_per_eV_per_atom": 0.24, "unenhanced_sommerfeld_coefficient_mJ_per_K2_per_mol_of_atoms": 0.55, "density_g_per_cm3": 6.62, "volume_Å3_per_atom": 20.39, "magnetic_order": "none", "dimensions_of_bonding": 3, "is_polar": false, "nearest_neighbours_Å": {"Ga–Ga": 2.44, "La–Ga": 3.31}, "neighbours": {"La": "16 Ga at 3.31 to 3.43 Å", "Ga1": "8 Ga (4 at 2.59 and 4 at 3.08 Å) and 4 La at 3.43 Å [distorted cuboctahedron]", "Ga2": "5 Ga (1 at 2.47 and 4 at 2.59 Å) and 4 La at 3.32 Å", "Ga3": "5 Ga (1 at 2.47 and 4 at 2.56 Å) and 4 La at 3.31 Å", "Ga4": "7 Ga (1 at 2.44, 2 at 2.56 and 4 at 3.08 Å) and 2 La at 3.37 Å"}, "lowest_mixture_of_other_formulas": [{"formula": "LaGa6", "space_group": "C2/m", "share_of_atoms": 0.778, "formation_energy_eV_per_atom": -0.419, "structure_is_from": "our own calculations"}, {"formula": "LaGa3", "space_group": "C2/m", "share_of_atoms": 0.222, "formation_energy_eV_per_atom": -0.682, "structure_is_by_analogy": true}], "energy_above_that_mixture_meV_per_atom": 11}, "notes_on_the_results": {"notes": ["The relaxed crystal is itself among the listed phases, one built by analogy with a form of YbGa₅.", "No lower state came from starting with parallel or opposed spins.", "It has no gap, as the valence and conduction bands overlap, by at least 0.66 eV."]}, "run_times": {"relaxation_and_ground_state": ["The learned potential PET-MAD, first guess at the structure, which DFT may not use (12 atoms): 17 s on 4 vCPUs (AMD EPYC).", "r²SCAN single point, 7 runs (12 atoms): from 10 s (128 k-points, light settings) to 24 s (128 k-points, spin-polarised, light settings) on 4 vCPUs (AMD EPYC), summing to 1.9 min.", "r²SCAN single point, 4 runs (24 atoms, spin-polarised, light settings): from 11 s (64 k-points) to 17 s (100 k-points) on 16 vCPUs (AMD EPYC), summing to 53 s.", "r²SCAN relaxation, 2 runs (12 atoms, 5 steps): 10 s (144 k-points) and 13 s (400 k-points) on 16 vCPUs (AMD EPYC).", "r²SCAN single point with band energies, 3 runs (12 atoms, 243 k-points): from 9 s (bands at 58 k-points) to 15 s (bands at 292 k-points) on 16 vCPUs (AMD EPYC), summing to 36 s.", "r²SCAN single point with band energies (12 atoms, 243 k-points, bands at 36 k-points): 21 s on 4 vCPUs (AMD EPYC).", "Together these used 40 vCPU-minutes."]}}